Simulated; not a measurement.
{"series": "Adsorption of oxidants on bare monoclinic HfO₂(-111)", "what_changes": "the oxidant", "about": "These values are gathered from the members' own records, and the series may have further members that aren't given here. A pair of members is compared in the methods that have both. The methods disagree on it if two put it in opposite orders, each by more than any stated margin, and it's otherwise too close to tell if one is within that margin. Signs are counted likewise. A percentage is null where the mean size is within the margin. Agreement between methods doesn't show that they're right.", "quantities": [{"quantity": "adsorption energy, in eV", "methods_and_checks": ["Plane-wave PAW DFT, with one adsorbate in a periodic slab's cell. A learned potential proposed the poses, r²SCAN+rVV10 relaxed the best, and the other functionals took its lowest structure, which they relaxed again on metals and left as it was elsewhere, so another form may be lower in them. Each value is for the lowest structure found in which the adsorbate stays whole, counted from the clean slab and the free adsorbate, and is negative for binding. A member that reacted in every start, or in effect in its lowest structure, is missing. Reactions weren't searched for and no barrier was calculated, so a member with no remark on a lower product may be only metastable too. Members can also differ in their cell, as each one's coverage shows, and unlike surfaces in their slab's thickness and in how fully they're ended."], "members": [{"member": "H2O", "note": "0.8 per nm²; O bonded to the surface's Hf at 2.22 Å, hydrogen-bonded; the search also met a lower product of a reaction, at -1.67 eV in r²SCAN+rVV10", "r²SCAN+rVV10": -1.45, "rev-vdW-DF2": -1.27, "RPBE-D3": -1.08, "HSE06-D3": -1.35, "ωB97M-V": -1.4}, {"member": "H2O2", "note": "0.8 per nm²; O bonded to the surface's Hf at 2.22 Å, hydrogen-bonded; the search also met a lower product of a reaction, at -2.32 eV in r²SCAN+rVV10", "r²SCAN+rVV10": -1.59, "rev-vdW-DF2": -1.39, "RPBE-D3": -1.16, "HSE06-D3": -1.46, "ωB97M-V": -1.46}, {"member": "O2", "note": "0.8 per nm²; O bonded to the surface's Hf at 2.58 Å; its class is unchecked against measurements", "r²SCAN+rVV10": -0.3, "rev-vdW-DF2": -0.21, "RPBE-D3": -0.09, "HSE06-D3": -0.19, "ωB97M-V": -0.26}, {"member": "O3", "note": "0.8 per nm²; O bonded to the surface's Hf at 2.14 Å", "r²SCAN+rVV10": -1.31, "rev-vdW-DF2": -0.85, "RPBE-D3": -0.53, "HSE06-D3": -1.01, "ωB97M-V": -1.11}, {"member": "N2O", "note": "0.8 per nm²; O bonded to the surface's Hf at 2.49 Å", "r²SCAN+rVV10": -0.57, "rev-vdW-DF2": -0.42, "RPBE-D3": -0.31, "HSE06-D3": -0.52, "ωB97M-V": -0.64}, {"member": "CO2", "note": "0.8 per nm²; O bonded to the surface's Hf at 2.20 Å", "r²SCAN+rVV10": -1.44, "rev-vdW-DF2": -1.08, "RPBE-D3": -0.54, "HSE06-D3": -1.42, "ωB97M-V": -1.52}], "agreement": {"margin": 0.05, "all methods": {"on_each_member's_sign": {"agree": 6, "disagree": 0}, "on_each_pair's_order": {"agree": 12, "disagree": 2, "too_close_to_tell": 1}}, "rev-vdW-DF2 against r²SCAN+rVV10": {"on_each_member's_sign": {"agree": 6, "disagree": 0}, "on_each_pair's_order": {"agree": 14, "disagree": 0, "too_close_to_tell": 1}, "mean_difference": 0.24, "mean_absolute_difference_as_percent_of_the_mean_size": 21.6, "mean_absolute_difference_in_changes_between_members_as_percent_of_their_mean_size": 27.1}, "RPBE-D3 against r²SCAN+rVV10": {"on_each_member's_sign": {"agree": 6, "disagree": 0}, "on_each_pair's_order": {"agree": 13, "disagree": 0, "too_close_to_tell": 2}, "mean_difference": 0.492, "mean_absolute_difference_as_percent_of_the_mean_size": 44.3, "mean_absolute_difference_in_changes_between_members_as_percent_of_their_mean_size": 55.0}, "HSE06-D3 against r²SCAN+rVV10": {"on_each_member's_sign": {"agree": 6, "disagree": 0}, "on_each_pair's_order": {"agree": 13, "disagree": 0, "too_close_to_tell": 2}, "mean_difference": 0.118, "mean_absolute_difference_as_percent_of_the_mean_size": 10.7, "mean_absolute_difference_in_changes_between_members_as_percent_of_their_mean_size": 17.9}, "ωB97M-V against r²SCAN+rVV10": {"on_each_member's_sign": {"agree": 6, "disagree": 0}, "on_each_pair's_order": {"agree": 13, "disagree": 1, "too_close_to_tell": 1}, "mean_difference": 0.045, "mean_absolute_difference_as_percent_of_the_mean_size": 8.6, "mean_absolute_difference_in_changes_between_members_as_percent_of_their_mean_size": 21.8}}}]}